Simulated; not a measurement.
{"formula": "BaPd2Si2", "space_group": "C2/c", "property": "plasma frequency and Fermi velocity", "method": {"name": "r²SCAN", "program": "The DFT code and BoltzTraP2 26.3.1", "known_error": "In our tests on 28 metals, its plasma frequencies missed the measured ones by 13% in the median and were mostly too high, most of all in the magnets Fe and FeSn, at 1.7 and 2.6 times the measured."}, "notes": ["BoltzTraP2 interpolated the bands from 2000 irreducible k-points. The sums over the Fermi surface are at 300 K, without spin–orbit coupling. The plasma frequency is Drude's, unscreened. All electrons are taken to have one mean free path λ, which isn't calculated. Correlations that make electrons heavier are left out."], "structure": {"cell": {"a": 10.726, "b": 6.855, "c": 7.827, "beta": 131.24}, "sites": [["Ba", "4e", 0, 0.1213, 0.25], ["Pd", "8f", 0.1195, 0.4057, 0.7056], ["Si", "8f", 0.1748, 0.3339, 0.0562]], "relaxed_in": "r²SCAN", "starting_structure": "a guess, made by putting other elements into another crystal's structure, and relaxing or resizing it with learned potentials"}, "values": {"plasma_frequency_eV": 2.82, "rms_fermi_velocity_1e5_m_per_s": 4.45, "resistivity_times_mean_free_path_1e-16_ohm_m2": 29.0, "lowest_plasma_frequency_eV": 2.6, "highest_plasma_frequency_eV": 3.04, "resistivity_times_mean_free_path_along_best_axis_1e-16_ohm_m2": 25.5, "resistivity_times_mean_free_path_along_worst_axis_1e-16_ohm_m2": 33.3}, "ground_state": {"method": "r²SCAN", "program": "dft", "energy_above_hull_meV_per_atom": 0, "magnetic_order": "none"}, "notes_on_the_results": {"notes": ["The plasma frequency is 3.04 eV at 4° from [10−1], 2.82 along b and 2.60 at 19° from [101], with a root mean square of 2.82. On their own k-mesh, these sums have 0.33 states per eV and atom at the Fermi level.", "The resistivity times λ is 25.5 × 10⁻¹⁶ Ω m² at 7° from [10−1], 29.3 along b and 33.3 at 16° from [101], with a harmonic mean of 29.0."]}, "run_times": {"this_property": ["r²SCAN single point with band energies, 8 runs (10 atoms, 6×6×6 k-mesh): from 10 s (bands at 106 k-points) to 27 s (bands at 1,000 k-points) on 16 vCPUs (AMD EPYC), summing to 2.6 min.", "BoltzTraP2, band interpolation and Boltzmann transport, 4 runs (10 atoms, 4 bands): from 4 s (106 irreducible k-points) to 22 s (2,000 irreducible k-points) on 4 vCPUs (AMD EPYC), summing to 36 s.", "Together these used 43 vCPU-minutes."]}}